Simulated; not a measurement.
{"property": "ideal tensile strength", "host": "TiN", "host_structure": "rock-salt", "load": "tension along [1 0 0]", "guest": "O on 1 of 8 N sites", "cell": "Ti8N7O", "series": ["The ideal strength of rock-salt TiN in tension along [1 0 0], with a guest on 1 of 8 N sites", "The ideal strength of rock-salt TiN in tension along [1 0 0], by its share of O on N sites"], "definition": "The crystal is stretched along [1 0 0], which is z, with its atoms and the other five stresses relaxed. The x axis is along [0 1 0]. The guests form an ordered, neutral superlattice, whether or not so much would dissolve. Its planes of guests can set the peak, so a random solution's strength may be quite different. The ideal strength is the first peak of the true stress against the engineering strain, along a path that keeps the cell's periodicity and the symmetry that the load leaves. It is an upper bound for a crystal with no defects, and real ones usually fail far below it.", "method": "r²SCAN, PBEsol and RPBE each relaxed the crystal and followed its own path, in VASP 6.6.1 (a patched build), in a cell of 16 atoms with 729 k-points and Methfessel–Paxton smearing of 0.2 eV. All values are from plane waves to 600 eV and the PAW datasets Ti_sv_GW, N_GW_new and O_GW_new. Stresses were corrected for the basis's Pulay stress. An optimiser of ours relaxed whatever the load's symmetry leaves free, until what was left should change the stress by about 1% or 0.02 GPa, though a point, even the peak, can be some 6% high where the crystal is about to give way. The highest point was then nudged, within that symmetry, and relaxed again more tightly. A fall of under 2% or 0.12 GPa isn't counted as a peak. The peak is the highest calculated point, so its strain can be off by half a step, and its stress can be about 2% low. The runs had no spin, and at the highest stress a start from parallel moments found no lower state. With no load, the cell was also relaxed from a shake, which found nothing over 0.015 eV lower. The pure host that it's compared with was followed in the same supercell, with only the symmetry of the guest's site, so that it too can give way by a soft phonon that those allow. The pure host's path, on its own usual k-mesh, was tested near its highest stress, and further back if it was unstable there. The test took the phonons by finite displacements (Phonopy), at the 16 wavevectors of a supercell of 32 atoms with 216 k-points, and long waves in every direction from the elastic constants under that stress. It misses instabilities at other wavevectors, and any that has healed by that strain. Wavevectors are in the conventional cell's reciprocal vectors. There is no spin–orbit coupling, zero-point motion or temperature.", "known_errors": "Values of this sort haven't been checked against measurements. In a sample of cases, a finer k-mesh with less smearing moved most peaks by under 1%, but several metals' by up to 7%. Where a curve pauses, the mesh can also decide whether that pause counts as the first peak, and so change the value severalfold. Single points in a second code, our DFT code, on the same structures gave most peak stresses within 2%, and all over 1 GPa within 6%. A metal's first slope is less certain than its peak. In tests of a metal with a guest, the finer mesh moved changes from the pure host of under 20% by up to 2 percentage points, so a smaller change means little.", "peak_stress_GPa": {"r2SCAN": 29.7, "PBEsol": 30.8, "RPBE": 24.3}, "strain_at_the_peak_percent": {"r2SCAN": 12.5, "PBEsol": 12.5, "RPBE": 12.5}, "how_the_path_ends": {"r2SCAN, PBEsol and RPBE": "The stress passes through a smooth peak."}, "earlier_instability": "Whether a distortion that the path forbids sets in earlier wasn't tested. In r²SCAN, in the pure host, the path becomes unstable at about 7.6% strain and 28.1 GPa, which is 83% of its highest stress of 34.1 in its own cell, by a soft phonon at q = (0.5, 0, -0.5). So the guest's cell may not reach its peak either.", "pure_host_peak_stress_on_the_same_k_points_GPa": {"r2SCAN": 31.8, "PBEsol": 33.2, "RPBE": 26.4}, "agreement_on_the_change": "The methods agree on the sign. They span 1.4 percentage points, or 19% of their mean size.", "unstrained_crystal": {"space_group": "Fm-3m (225)", "conventional_cell_to_which_the_indices_refer_as_a_mean_over_the_supercell": {"r2SCAN": {"a_ang": 4.24}, "PBEsol": {"a_ang": 4.212}, "RPBE": {"a_ang": 4.284}}, "volume_that_the_guest_adds_good_to_about_1_r2SCAN_ang3": 0.9, "structure_r2SCAN": {"cell_ang": [[4.24, 4.24, 0.0], [-4.24, 0.0, 4.24], [0.0, -4.24, 4.24]], "atoms_ang": ["Ti 0.000 0.000 0.000", "Ti 2.120 -0.091 2.120", "N 0.000 -2.120 4.240", "Ti -0.091 2.120 2.120", "N -2.120 0.000 4.240", "Ti -2.120 -2.120 4.331", "N 0.000 0.000 6.360", "Ti 2.120 2.120 -0.091", "N 0.000 0.000 2.120", "Ti 0.091 -2.120 2.120", "N 2.120 0.000 4.240", "Ti -2.120 0.091 2.120", "N 0.000 2.120 4.240", "Ti 0.000 0.000 4.240", "N -2.120 -2.120 6.360", "O 2.120 2.120 2.120"]}}, "path_r2SCAN": {"columns": ["strain_percent", "stress_GPa", "energy_meV_per_atom", "volume_change_percent", "strain_along_x_percent", "strain_along_y_percent", "the_Ti–O_bond_that_stretches_most_ang"], "rows": ["0.0 | 0.0 | 0.0 | 0.0 | 0.0 | 0.0 | 2.211", "1.0 | 4.97 | 1.5 | 0.6 | -0.2 | -0.2 | 2.244", "2.5 | 11.3 | 8.9 | 1.6 | -0.4 | -0.4 | 2.296", "5.0 | 19.1 | 31.6 | 3.2 | -0.9 | -0.9 | 2.391", "7.5 | 24.7 | 63.9 | 4.8 | -1.3 | -1.3 | 2.488", "10.0 | 28.3 | 102.7 | 6.5 | -1.6 | -1.6 | 2.585", "11.2 | 29.3 | 123.5 | 7.3 | -1.8 | -1.8 | 2.627", "12.5 | 29.7 | 144.7 | 8.1 | -2.0 | -2.0 | 2.672", "15.0 | 29.4 | 187.0 | 9.6 | -2.4 | -2.4 | 2.756", "17.5 | 28.4 | 227.9 | 11.1 | -2.8 | -2.8 | 2.841"]}, "path_PBEsol_strain_percent_and_stress_GPa": "0.0 -0.02; 1.0 5.32; 2.5 12.0; 5.0 20.2; 7.5 26.0; 10.0 29.6; 12.5 30.8; 15.0 30.4; 17.5 29.4", "path_RPBE_strain_percent_and_stress_GPa": "0.0 -0.01; 1.0 4.26; 2.5 9.62; 5.0 16.3; 7.5 20.9; 10.0 23.7; 12.5 24.3; 15.0 23.7", "at_the_highest_stress_r2SCAN": {"space_group": "I4/mmm (139)", "stresses_xx_yy_zz_yz_xz_xy_GPa_tension_positive": [0.0, 0.0, 29.7, 0.0, 0.0, 0.0], "bonds_in_the_cell_with_their_lengths_unstrained_and_here_ang": ["2 Ti–O: 2.21 to 2.67", "8 Ti–N: 2.12 to 2.39", "4 Ti–N: 2.12 to 2.38", "2 Ti–N: 2.03 to 2.10", "4 Ti–N: 2.03 to 2.03", "8 Ti–N: 2.12 to 2.10", "16 Ti–N: 2.12 to 2.08", "4 Ti–O: 2.21 to 2.13"], "structure": {"cell_ang": [[4.156, 4.156, 0.0], [-4.156, 0.0, 4.77], [0.0, -4.156, 4.77]], "atoms_ang": ["Ti 0.000 0.000 0.000", "Ti 2.078 -0.049 2.385", "N 0.000 -2.078 4.770", "Ti -0.049 2.078 2.385", "N -2.078 0.000 4.770", "Ti -2.078 -2.078 5.057", "N 0.000 0.000 7.155", "Ti 2.078 2.078 -0.287", "N 0.000 0.000 2.385", "Ti 0.049 -2.078 2.385", "N 2.078 0.000 4.770", "Ti -2.078 0.049 2.385", "N 0.000 2.078 4.770", "Ti 0.000 0.000 4.770", "N -2.078 -2.078 7.155", "O 2.078 2.078 2.385"]}}, "run_times": ["r²SCAN relaxation of the crystal, in VASP, 2 runs (2 atoms): 29 to 165 s each on 16 vCPUs (AMD EPYC).", "r²SCAN relaxations of the crystal with its guest, in VASP (16 atoms): 2,177 s on 32 vCPUs (AMD EPYC).", "r²SCAN relaxations along the path, in VASP, 8 runs (16 atoms): 880 to 1,695 s each on 32 vCPUs (AMD EPYC, Intel Xeon).", "r²SCAN relaxations along the path, in VASP (2 atoms): 440 s on 16 vCPUs (AMD EPYC).", "r²SCAN phonons and stiffness of the unstrained crystal, in VASP (32 atoms): 1,745 s on 32 vCPUs (AMD EPYC).", "r²SCAN phonons and stiffness of the strained crystal, in VASP, 3 runs (32 atoms): 2,077 to 3,383 s each on 32 vCPUs (AMD EPYC, Intel Xeon).", "r²SCAN relaxation of the crystal, in VASP (16 atoms): 159 s on 32 vCPUs (AMD EPYC).", "r²SCAN single point at the peak, and a trial of moments, in VASP (16 atoms): 1,015 s on 32 vCPUs (AMD EPYC).", "PBEsol relaxation of the crystal, in VASP, 2 runs (16 atoms): 249 to 317 s each on 32 vCPUs (AMD EPYC, Intel Xeon).", "PBEsol relaxations along the path, in VASP, 5 runs (16 atoms): 737 to 1,485 s each on 32 vCPUs (AMD EPYC, Intel Xeon).", "RPBE relaxation of the crystal, in VASP, 2 runs (16 atoms): 172 to 431 s each on 32 vCPUs (AMD EPYC, Intel Xeon).", "RPBE relaxations along the path, in VASP, 6 runs (16 atoms): 639 to 1,350 s each on 32 vCPUs (AMD EPYC, Intel Xeon)."]}